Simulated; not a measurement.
{"material": "amorphous Si₅₀Al₃₂Mg₁₈ oxide", "family": "silicate, aluminate and oxynitride glasses", "design": {"Al": 32, "Mg": 18, "Sr": 0, "La": 0, "Y": 0, "Sc": 0, "Ta": 0, "Ti": 0, "nitrogen": 0}, "nominal_atomic_percent": {"Si": 18.8, "Al": 12.03, "Mg": 6.77, "O": 62.41}, "method": "One small cell of this glass, which a learned potential quenched from the melt. r²SCAN in the DFT code relaxed the atoms without spin, in a cell whose volume the potential had set, and HSE06 was run on the result. A gap lies between a cell's highest filled and lowest empty levels at Γ, so tail and defect states count. The formation energy is from the elements' crystals and O₂ and N₂ molecules, with no correction. The quench is many orders of magnitude faster than any real melt's, and the glass has no hydrogen or pores, so a deposited film may be denser or lighter. This composition may crystallise or unmix when it is really melted.", "check_against_measurements": "None of these values has been checked against measurements.", "atoms_in_the_cell": {"Al": 10, "Mg": 5, "O": 52, "Si": 16}, "shows_crystalline_order": false, "formation_energy_ev_per_atom": -2.965, "r2scan_gap_ev": 4.233, "hse06_gap_ev": 5.336, "relaxation": {"converged": true, "steps": 5, "energy_change_ev": -0.095, "largest_force_left_ev_per_angstrom": 0.056}, "structure_from_the_learned_potential": {"cubic_cell_side_angstrom": 10.347, "positions_angstrom": {"Al": [[10.164, 6.412, 2.917], [4.615, 0.808, 2.939], [4.414, 3.545, 3.636], [7.798, 5.529, 6.704], [7.209, 0.205, 4.84], [4.738, 8.23, 1.104], [10.232, 0.323, 5.82], [1.808, 2.276, 0.05], [6.051, 2.522, 9.226], [7.847, 7.471, 1.339]], "Mg": [[8.73, 2.847, 6.953], [6.825, 0.315, 1.497], [2.011, 9.882, 2.162], [1.407, 3.956, 2.496], [7.132, 8.085, 8.948]], "O": [[2.873, 4.922, 8.806], [2.701, 7.949, 7.614], [5.441, 7.859, 7.635], [0.192, 5.392, 8.909], [9.488, 1.024, 7.283], [0.044, 0.084, 2.152], [1.117, 2.945, 8.932], [4.21, 10.05, 7.083], [2.78, 3.606, 0.735], [1.381, 4.373, 6.693], [9.856, 0.873, 9.966], [8.231, 6.494, 8.113], [8.989, 10.138, 4.486], [7.357, 1.747, 5.758], [7.008, 6.665, 5.747], [6.618, 9.257, 5.781], [4.604, 7.435, 5.18], [8.977, 7.303, 10.323], [8.251, 1.587, 1.616], [0.535, 2.498, 1.369], [3.706, 5.991, 0.711], [5.027, 5.138, 3.721], [0.913, 9.39, 6.264], [5.229, 7.598, 2.66], [2.61, 3.192, 3.925], [1.101, 5.932, 1.693], [0.1, 8.147, 3.268], [4.744, 2.422, 2.389], [4.649, 10.032, 1.482], [0.193, 7.926, 8.351], [6.354, 7.868, 0.4], [9.274, 4.694, 6.211], [3.342, 1.297, 8.908], [8.128, 9.08, 2.147], [3.003, 0.571, 3.739], [0.741, 6.788, 6.08], [6.212, 0.366, 3.457], [0.396, 5.135, 4.081], [4.154, 9.192, 9.572], [2.947, 6.496, 3.312], [7.813, 9.864, 8.88], [5.06, 2.904, 5.106], [8.528, 6.317, 2.426], [5.296, 2.116, 7.518], [2.799, 8.213, 1.369], [2.923, 1.781, 6.222], [7.786, 2.22, 8.766], [6.909, 4.01, 6.878], [5.536, 1.151, 10.176], [2.576, 0.76, 0.684], [5.171, 3.966, 9.749], [0.733, 1.515, 4.881]], "Si": [[0.405, 5.245, 5.712], [9.738, 1.336, 1.2], [8.716, 0.806, 8.763], [2.303, 1.764, 4.702], [6.144, 2.754, 6.197], [9.627, 6.742, 8.978], [9.444, 9.386, 3.047], [4.058, 8.712, 7.981], [4.54, 6.65, 3.739], [3.73, 4.575, 10.169], [2.561, 6.65, 1.735], [3.857, 1.234, 7.383], [1.158, 8.032, 7.046], [1.391, 4.403, 8.346], [5.959, 7.832, 5.991], [4.046, 0.419, 10.282]]}}, "structure_relaxed_by_dft": {"cubic_cell_side_angstrom": 10.347, "positions_angstrom": {"Al": [[10.18, 6.428, 2.905], [4.624, 0.824, 2.972], [4.454, 3.548, 3.621], [7.777, 5.53, 6.688], [7.213, 0.18, 4.854], [4.762, 8.252, 1.147], [10.246, 0.319, 5.81], [1.816, 2.256, 10.345], [6.066, 2.521, 9.224], [7.845, 7.466, 1.356]], "Mg": [[8.71, 2.845, 6.962], [6.837, 0.349, 1.534], [2.016, 9.86, 2.178], [1.416, 3.934, 2.452], [7.132, 8.08, 8.961]], "O": [[2.881, 4.92, 8.799], [2.669, 7.936, 7.651], [5.399, 7.871, 7.652], [0.212, 5.431, 8.879], [9.499, 1.021, 7.272], [0.05, 0.106, 2.153], [1.102, 2.96, 8.899], [4.136, 10.063, 7.101], [2.776, 3.588, 0.705], [1.384, 4.387, 6.677], [9.853, 0.862, 9.949], [8.221, 6.484, 8.1], [8.995, 10.114, 4.493], [7.357, 1.725, 5.775], [6.953, 6.656, 5.747], [6.597, 9.245, 5.802], [4.567, 7.436, 5.191], [8.948, 7.321, 10.306], [8.256, 1.615, 1.594], [0.54, 2.495, 1.32], [3.731, 5.952, 0.723], [5.082, 5.135, 3.749], [0.947, 9.396, 6.249], [5.23, 7.599, 2.694], [2.63, 3.191, 3.909], [1.114, 5.919, 1.682], [0.139, 8.17, 3.243], [4.772, 2.415, 2.384], [4.664, 10.051, 1.498], [0.133, 7.97, 8.329], [6.352, 7.878, 0.408], [9.265, 4.698, 6.208], [3.346, 1.355, 8.947], [8.136, 9.09, 2.139], [3.014, 0.573, 3.764], [0.708, 6.801, 6.087], [6.214, 0.359, 3.478], [0.398, 5.155, 4.084], [4.136, 9.207, 9.586], [2.961, 6.426, 3.307], [7.819, 9.846, 8.84], [5.061, 2.824, 5.076], [8.543, 6.338, 2.45], [5.297, 2.103, 7.514], [2.827, 8.184, 1.395], [2.905, 1.815, 6.241], [7.796, 2.206, 8.764], [6.902, 3.992, 6.863], [5.56, 1.147, 10.177], [2.586, 0.756, 0.702], [5.179, 3.954, 9.741], [0.738, 1.524, 4.87]], "Si": [[0.398, 5.255, 5.71], [9.735, 1.348, 1.175], [8.715, 0.781, 8.747], [2.316, 1.783, 4.702], [6.14, 2.731, 6.183], [9.609, 6.753, 8.97], [9.454, 9.39, 3.027], [4.023, 8.726, 8.004], [4.54, 6.631, 3.758], [3.735, 4.555, 10.157], [2.583, 6.617, 1.736], [3.831, 1.264, 7.407], [1.135, 8.04, 7.055], [1.4, 4.423, 8.329], [5.912, 7.829, 6.007], [4.065, 0.434, 10.313]]}}, "run_times": ["a learned potential's quench at 7 K/ps in LAMMPS, 4 melts to a run, 4 runs (399 atoms): 4,432 to 5,170 s each on 4 vCPUs (AMD EPYC).", "a learned potential's quench of 6 small cells in LAMMPS (80 atoms): 225 s on 4 vCPUs (AMD EPYC).", "r²SCAN relaxation, 6 runs (80 to 83 atoms): 23 to 37 s each on 16 vCPUs (Intel Xeon).", "r²SCAN single point, 6 runs (80 to 83 atoms): 7 to 12 s each on 16 vCPUs (Intel Xeon).", "HSE06 single point, 6 runs (80 to 83 atoms): 22 to 35 s each on 16 vCPUs (Intel Xeon)."]}